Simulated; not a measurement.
{"subject": "Segregation of W to the Σ17 (530)[001] symmetric tilt boundary of Mo (bcc)", "series": ["Guests at the Σ17 (530)[001] symmetric tilt boundary of Mo (bcc), in which the guest changes", "W at the grain boundaries of Mo (bcc), in which the boundary changes", "W at the Σ17 (530)[001] symmetric tilt boundary of bcc metals, in which the host changes"], "method": "Plane-wave PAW r²SCAN, at a cutoff of 450 eV, with no spin–orbit coupling, zero-point energy or entropy. The periodic cell has 144 sites and one guest for every 0.87 nm² of the boundary, 9.5 Å from its images. Its size is fixed, and its second boundary, whose atoms are held, is 13.2 Å away. The learned potential PET-MAD proposed forms at the boundary from 22 starts. r²SCAN relaxed 7 of those forms, mostly the likeliest to be lowest. The perfect crystal, in a cell of 128 sites, was searched likewise. The starts had the guest both on sites and in holes, and an atom that it replaces goes to the perfect crystal. A guest beside a vacancy wasn't tried, and a large one may lie lower there. Relaxations ran to 0.015 eV/Å, looser than the program's default, on 4 k-points with a Gaussian smearing of 0.25 eV. Each energy is a single point on 25 k-points, at a smearing of 0.15 eV, with a search for lower electronic states, extrapolated to no smearing. In those the program solves a few k-points and interpolates to the rest, which isn't its default, and the search's trials take a coarser mesh. The other cells' meshes are about as dense. The other methods are such single points on r²SCAN's lowest structures, scaled to their own volume of Mo: PBEsol (330 eV, lengths × 0.9932) and RPBE (330 eV, lengths × 1.008). Neighbours are an element's atoms up to 1.25 times as far as its nearest. A segregation energy is a form's energy less that of the guest's lowest form in the perfect crystal, so a negative one means that the boundary binds it. Whether the guest would dissolve or precipitate isn't tested.", "known_errors": "In our tests on 14 cases in metals, twice the area moved the lowest segregation energy by 0.04 eV on average (6% of the mean size, and at most 0.20 eV), and the change in the work of separation by 0.05 eV on average (5% of the mean size, and at most 0.39 eV). Harder searches on other potentials found a form over 0.05 eV lower, in the bulk or at the boundary, in none of 40 random cases, and on the faces in 1 of 40.", "lab_check": "This sort missed its lab check, of segregation energies in metals. Differences between guests' enthalpies in one metal were off by 0.43 eV, or 139% of their measured size. The median of three of our higher-energy boundaries stood for a polycrystal. Ours is the lowest site's energy at 0 K, while a measurement is made hot, and averages over many sites.", "clean_boundary": {"method": "r²SCAN", "crystal": "bcc", "sigma": 17, "disorientation_deg": 28.07, "energy_J_m2": 2.053, "excess_volume_A": 0.22, "work_of_separation_J_m2": 4.55, "roomiest_hole_radius_A": 2.0, "roomiest_hole_radius_in_the_bulk_A": 1.76, "repeat_in_coincidence_cells": 1, "found_by": "A search of 2,924 trials on interatomic potentials, ranked by the learned PET-MAD, varied the grains' slide, the boundary's number of atoms and its repeat, at the crystal's composition. r²SCAN relaxed the lowest candidates, and this is the lowest of those that ended soundly, or the simplest that ties with it."}, "in_the_perfect_crystal": [{"form": "in place of Mo", "r²SCAN": {"site_without_the_guest": {"neighbours": "14 Mo at a mean 2.91 Å", "Voronoi_volume_A3": 15.6}, "guest_to_neighbours_A": {"Mo": [2.73, 2.73, 2.73, 2.73, 2.73, 2.73, 2.73, 2.73, 3.15, 3.15, 3.15, 3.15, 3.15, 3.15]}, "guest_Voronoi_volume_A3": 15.7, "largest_move_of_the_host_A": 0.0, "guest_Bader_charge_e": -0.18}}], "at_the_boundary": [{"form": "in place of Mo, 3.0 Å from the plane", "such_places_per_nm2": 6.91, "r²SCAN": {"site_without_the_guest": {"neighbours": "14 Mo at a mean 2.93 Å", "Voronoi_volume_A3": 16.2}, "guest_to_neighbours_A": {"Mo": [2.67, 2.73, 2.73, 2.75, 2.76, 2.77, 2.79, 3.0, 3.06, 3.06, 3.15, 3.15, 3.18, 3.18]}, "guest_Voronoi_volume_A3": 16.1, "largest_move_of_the_host_A": 0.04, "guest_Bader_charge_e": -0.16, "segregation_energy_eV": 0.03}}, {"form": "in place of Mo, 3.6 Å from the plane", "such_places_per_nm2": 6.91, "r²SCAN": {"site_without_the_guest": {"neighbours": "13 Mo at a mean 2.88 Å", "Voronoi_volume_A3": 15.5}, "guest_to_neighbours_A": {"Mo": [2.59, 2.67, 2.7, 2.72, 2.73, 2.75, 2.76, 2.76, 3.11, 3.13, 3.15, 3.15, 3.21]}, "guest_Voronoi_volume_A3": 15.5, "largest_move_of_the_host_A": 0.02, "guest_Bader_charge_e": -0.17, "segregation_energy_eV": 0.05}}, {"form": "in place of Mo, 2.6 Å from the plane", "such_places_per_nm2": 6.91, "r²SCAN": {"site_without_the_guest": {"neighbours": "12 Mo at a mean 2.85 Å", "Voronoi_volume_A3": 15.5}, "guest_to_neighbours_A": {"Mo": [2.54, 2.65, 2.65, 2.73, 2.73, 2.74, 2.76, 2.84, 3.11, 3.11, 3.15, 3.15]}, "guest_Voronoi_volume_A3": 15.5, "largest_move_of_the_host_A": 0.03, "guest_Bader_charge_e": -0.19, "segregation_energy_eV": 0.07}}, {"form": "in place of Mo, 1.9 Å from the plane", "such_places_per_nm2": 6.91, "r²SCAN": {"site_without_the_guest": {"neighbours": "14 Mo at a mean 2.96 Å", "Voronoi_volume_A3": 16.7}, "guest_to_neighbours_A": {"Mo": [2.65, 2.67, 2.71, 2.74, 2.83, 2.84, 2.84, 2.98, 3.15, 3.15, 3.18, 3.2, 3.21, 3.21]}, "guest_Voronoi_volume_A3": 16.6, "largest_move_of_the_host_A": 0.04, "guest_Bader_charge_e": -0.14, "segregation_energy_eV": 0.09}}, {"form": "in place of Mo, 1.6 Å from the plane (the tightest site)", "such_places_per_nm2": 6.91, "r²SCAN": {"site_without_the_guest": {"neighbours": "8 Mo at a mean 2.71 Å", "Voronoi_volume_A3": 15.4}, "guest_to_neighbours_A": {"Mo": [2.47, 2.58, 2.67, 2.67, 2.71, 2.72, 2.88, 3.05, 3.06]}, "guest_Voronoi_volume_A3": 15.5, "largest_move_of_the_host_A": 0.05, "guest_Bader_charge_e": -0.2, "segregation_energy_eV": 0.12}}, {"form": "in place of Mo, 0.7 Å from the plane (the roomiest site)", "such_places_per_nm2": 6.91, "r²SCAN": {"site_without_the_guest": {"neighbours": "13 Mo at a mean 2.99 Å", "Voronoi_volume_A3": 17.6}, "guest_to_neighbours_A": {"Mo": [2.69, 2.69, 2.73, 2.78, 2.79, 2.86, 3.04, 3.14, 3.15, 3.16, 3.25, 3.28, 3.29]}, "guest_Voronoi_volume_A3": 17.6, "largest_move_of_the_host_A": 0.02, "guest_Bader_charge_e": -0.06, "segregation_energy_eV": 0.12}}], "lowest_form": {"segregation_energy_eV": {"r²SCAN": 0.03, "PBEsol": 0.03, "RPBE": 0.03}, "agreement": "In r²SCAN, PBEsol and RPBE the value is within 0.05 eV of zero."}, "cohesion": {"method": "The cell is parted at the weakest cut that was found for the clean boundary (others may be as weak) by 13 Å of vacuum, with a dipole correction, and relaxed. The change in the work of separation is the guest's energy on the faces less that in its lowest form at the boundary (Rice and Wang's measure), so a positive one strengthens it and a negative one embrittles it. This is ideal brittle parting, with no plasticity, and it matters only as far as the guest gathers there. r²SCAN relaxed 3 of the potential's forms on the faces.", "lab_check": "This sort passed its lab check, of the sign of a guest's effect on cohesion in metals. Most of those measurements are loose, and the size of the change is unchecked.", "with_the_guest_in_its_lowest_form_on_or_just_under_either_face": {"form": "in place of Mo, 2.5 Å beneath the outermost plane of a face", "r²SCAN": {"site_without_the_guest": {"neighbours": "14 Mo at a mean 2.88 Å", "Voronoi_volume_A3": 15.3}, "guest_to_neighbours_A": {"Mo": [2.69, 2.69, 2.71, 2.71, 2.72, 2.72, 2.77, 2.77, 2.94, 3.09, 3.13, 3.13, 3.15, 3.15]}, "guest_Voronoi_volume_A3": 15.4, "largest_move_of_the_host_A": 0.02, "guest_Bader_charge_e": -0.06, "change_in_work_function_eV": 0.0, "segregation_energy_eV": 0.01}, "change_in_work_of_separation_eV_per_guest": {"r²SCAN": -0.02, "PBEsol": -0.01, "RPBE": -0.02}, "at_this_coverage": {"r²SCAN": {"J_m2": 0.0, "percent_of_the_clean_work": -0.1}}, "agreement": "In r²SCAN, PBEsol and RPBE the value is within 0.05 eV of zero."}, "with_the_guest_left_where_that_cut_finds_it": "the same form"}, "structure": {"about": "The lowest form at the boundary, relaxed in r²SCAN, in Å, from the guest outwards. The boundary is normal to z.", "cell": [[9.452, 0.0, 0.0], [4.726, 9.186, 0.0], [0.0, 0.0, 26.369]], "atoms": "W 0.00 0.00 0.00; Mo 1.49 -2.13 -0.60; Mo 1.52 0.55 -2.20; Mo -1.57 2.19 0.46; Mo 1.59 2.19 0.45; Mo -1.66 -2.12 -0.60; Mo -1.34 -0.46 2.38; Mo -1.63 0.56 -2.20; Mo 1.80 -0.46 2.35; Mo -0.21 -2.69 1.44; Mo 0.20 1.74 2.51; Mo -3.15 0.00 0.00; Mo 3.15 0.00 -0.01; Mo -0.07 -1.60 -2.75; Mo -0.06 2.72 -1.66; Mo 2.94 -2.70 1.44; Mo -2.95 1.74 2.52; Mo 3.09 -1.60 -2.75; Mo 3.09 2.72 -1.66; Mo -0.08 -4.32 -1.13; Mo -0.17 4.34 1.10; Mo -0.06 1.10 -4.36; Mo -3.21 2.72 -1.66; Mo -3.22 -1.60 -2.75; Mo 3.35 1.73 2.51; Mo -3.36 -2.70 1.44; Mo 0.99 -2.86 3.57; Mo 0.62 -0.25 4.98; Mo -2.16 -2.86 3.57; Mo -4.49 -0.46 2.38; Mo -1.00 1.89 4.64; Mo 4.67 0.55 -2.20; Mo 1.51 -3.76 -3.27; Mo 4.74 2.19 0.46; Mo 1.51 -1.06 -4.91; Mo -1.64 -3.76 -3.27; Mo 1.52 3.26 -3.83; Mo -1.65 -1.06 -4.91; Mo -1.63 3.26 -3.83; Mo -4.81 -2.12 -0.60; Mo 2.98 4.34 1.10; Mo 2.15 1.89 4.64; Mo 3.09 1.10 -4.36; Mo -3.24 -4.32 -1.13; Mo -3.21 1.10 -4.35; Mo -2.53 -0.25 4.98; Mo 1.03 4.14 3.70; Mo -2.12 4.13 3.70; Mo -0.78 -2.40 5.63; Mo 3.77 -0.25 4.98; Mo -0.07 -3.22 -5.45; Mo 2.37 -2.40 5.63; Mo 4.67 3.26 -3.83; Mo 1.54 1.62 -6.50; Mo -1.61 1.62 -6.50; Mo -4.79 -3.76 -3.27; Mo -4.80 -1.06 -4.91; Mo 4.18 4.14 3.70; Mo -5.31 -2.86 3.57; Mo -0.04 3.82 -5.97; Mo -3.22 -3.22 -5.45; Mo -0.13 -0.50 -7.10; Mo 0.69 2.47 6.68; Mo -0.88 0.27 7.21; Mo -3.93 -2.40 5.63; Mo 5.30 1.89 4.64; Mo -2.46 2.47 6.68; Mo 2.27 0.27 7.21; Mo 6.13 4.34 1.10; Mo -0.79 4.59 6.08; Mo 3.02 -0.50 -7.10; Mo 3.11 3.82 -5.97; Mo -6.39 -4.32 -1.13; Mo -3.28 -0.50 -7.10; Mo 2.36 4.59 6.08; Mo 0.73 -1.87 7.74; Mo 3.84 2.47 6.68; Mo 1.44 -2.69 -7.56; Mo 4.69 1.62 -6.50; Mo -1.71 -2.69 -7.56; Mo -4.03 0.27 7.21; Mo -2.42 -1.87 7.74; Mo 0.08 2.20 -8.54; Mo -6.37 -3.22 -5.45; Mo -0.84 -4.04 8.28; Mo -3.07 2.20 -8.54; Mo -0.85 2.99 8.83; Mo -4.86 -2.69 -7.56; Mo 3.23 2.20 -8.54; Mo 5.51 4.59 6.08; Mo -1.54 4.34 -8.20; Mo 1.62 4.34 -8.20; Mo 0.72 0.83 9.35; Mo 6.26 3.82 -5.97; Mo 2.31 -4.04 8.28; Mo 1.20 -0.03 -9.50; Mo 2.30 2.99 8.83; Mo -1.95 -0.03 -9.50; Mo -2.43 0.83 9.35; Mo -5.57 -1.87 7.74; Mo -0.32 -2.24 -9.62; Mo -0.85 -1.33 9.91; Mo -4.00 -4.04 8.28; Mo 3.87 0.83 9.35; Mo 2.30 -1.33 9.91; Mo 2.83 -2.24 -9.62; Mo 4.77 4.34 -8.20; Mo 4.35 -0.03 -9.50; Mo -3.48 -2.24 -9.62; Mo -4.00 -1.33 9.91; Mo 5.45 2.99 8.83; Mo -1.11 2.36 -10.67; Mo 0.73 -3.50 10.43; Mo 2.04 2.36 -10.67; Mo -2.42 -3.50 10.44; Mo 0.72 3.54 10.99; Mo -0.86 1.38 11.53; Mo 0.41 4.56 -10.79; Mo -2.43 3.54 10.99; Mo 2.29 1.38 11.52; Mo 0.87 -2.39 -11.75; Mo 5.19 2.36 -10.67; Mo 0.75 -0.77 12.05; Mo -0.75 -0.25 -12.09; Mo 3.87 3.54 10.99; Mo -2.28 -2.39 -11.75; Mo 3.56 4.56 -10.79; Mo -4.01 1.38 11.53; Mo -2.40 -0.77 12.05; Mo 2.40 -0.25 -12.09; Mo -5.58 -3.50 10.44; Mo 3.90 -0.77 12.05; Mo -3.90 -0.25 -12.09; Mo 0.66 1.90 -12.73; Mo -0.82 -2.97 12.58; Mo -2.49 1.90 -12.73; Mo 2.33 -2.97 12.58; Mo -5.43 -2.39 -11.75; Mo 3.81 1.90 -12.73; Mo 6.72 4.56 -10.79; Mo -3.97 -2.97 12.58; Mo -0.91 4.09 -13.18; Mo 2.24 4.09 -13.18; Mo 5.39 4.09 -13.18"}, "run_times": ["relaxations with the learned potential PET-MAD, which propose the guest's sites, 3 runs (128 to 144 atoms): 94 to 237 s each on 16 vCPUs (AMD EPYC).", "r²SCAN relaxation, 13 runs (128 to 144 atoms): 177 to 1,355 s each on 8 vCPUs (AMD EPYC, AMD EPYC 9755, Intel Xeon).", "r²SCAN single point, with a search for lower electronic states, in the DFT code, 8 runs (128 to 144 atoms): 340 to 3,028 s each on 16 vCPUs (AMD EPYC, AMD EPYC 9755, Intel Xeon).", "r²SCAN single point, with a search for lower electronic states, in the DFT code, 2 runs (128 to 144 atoms): 34 to 78 s each on one H200.", "PBEsol stresses of the perfect crystal, for its lattice, in the DFT code (1 atoms): 5 s on 16 vCPUs (AMD EPYC).", "PBEsol single point, with a search for lower electronic states, in the DFT code, 3 runs (128 to 144 atoms): 21 to 37 s each on one H200.", "RPBE stresses of the perfect crystal, for its lattice, in the DFT code (1 atoms): 4 s on 16 vCPUs (AMD EPYC).", "RPBE single point, with a search for lower electronic states, in the DFT code, 2 runs (128 to 144 atoms): 20 to 31 s each on one H200.", "RPBE single point, with a search for lower electronic states, in the DFT code (128 atoms): 17 s on one H100.", "PBEsol single point, with a search for lower electronic states, in the DFT code, 3 runs (144 atoms): 450 to 1,453 s each on 16 vCPUs (AMD EPYC, Intel Xeon).", "RPBE single point, with a search for lower electronic states, in the DFT code, 3 runs (144 atoms): 415 to 1,456 s each on 16 vCPUs (AMD EPYC, Intel Xeon).", "r²SCAN relaxation, in which at least one calculation stopped for want of memory: 581 s on 8 vCPUs (AMD EPYC).", "r²SCAN relaxation (144 atoms): 20 s on one H200.", "r²SCAN relaxation, 4 runs (144 atoms): 309 to 377 s each on 16 vCPUs (AMD EPYC, Intel Xeon).", "r²SCAN single point, with a search for lower electronic states, in the DFT code, in which at least one calculation stopped for want of memory, 2 runs: 160 to 190 s each on 16 vCPUs (AMD EPYC, Intel Xeon).", "r²SCAN single point, with a search for lower electronic states, in the DFT code, 2 runs (144 atoms): 1,439 to 1,917 s each on 32 vCPUs (AMD EPYC 9755, Intel Xeon)."]}